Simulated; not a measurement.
{"material": "Pmn2₁ Cu₂MgSiSe₄(010) on Pnma BiCuS₂(001)", "family": "junctions of semiconductors and insulators", "design": {"substrate": "BiCuS2", "film": "Cu2MgSiSe4", "fit": 1}, "method": "One abrupt interface between two stoichiometric slabs in vacuum, at 0 K, with the film strained to the substrate. Indices are on the axes of each space group's standard setting. Each crystal was relaxed beforehand in r²SCAN+rVV10 in VASP. The learned potential PET-MAD ranked its faces and endings, and with D3 chose the arrangement, and but for magnetic metals and some other magnets set the film's thinning and inner displacements and each slab's far face, which DFT holds as they are. r²SCAN+rVV10 in our DFT code (PAW, 480 eV, dipole correction) relaxed up to 6 Å on each side of the interface, and the same atoms of each slab alone, for up to three pairs of endings. The values are those of the pair with the highest work of separation less the cost of its two cuts, which is the potential's. Band edges are those of the unstrained bulk crystals in HSE06, plus any spin–orbit shift, lined up by the atoms' potentials in each slab's middle, and followed to the interface along any field there. The spin–orbit shifts of BiCuS₂ are HSE06's own, on that build. They're how far the whole zone's edges move, against the mean potential, when the coupling is turned on. The spin–orbit shifts of Cu₂MgSiSe₄ are from r²SCAN in VASP.", "check_against_measurements": {"summary": "The valence offsets were compared with published measurements on 103 pairs, whatever face was measured, and the conduction offsets on 40, many of them derived from measured gaps. They were 0.91 and 0.93 eV off (root mean square). Half of the valence offsets were within 0.38 eV, but 19 missed by over 1 eV, and the worst by 3.9 eV. Sorted afterwards, those with a face that is said to be made neutral by a partly filled plane, or with a warning of a field, did no better than predicting no change, and those with a gap of over 6 eV were about 1.2 eV off. The work and the dipole are unchecked. About a fifth of the library was added after this comparison: most of its magnets, ordered alloys and semimetals, every crystal of over 24 atoms, and those with Pr, Nd or a noble gas.", "properties": {"valence offset": {"bar": "missed, with a mean error in a change of 0.92 eV, against a bar of 0.35 and 1.76 for predicting no change", "least_change_taken_as_resolved": "0.95 eV"}, "conduction offset": {"bar": "missed, with a mean error in a change of 0.70 eV, against a bar of 0.35 and 1.42 for predicting no change", "least_change_taken_as_resolved": "0.95 eV"}}}, "warnings": ["Nothing tests how far the two crystals would react in time, or whether this interface could be grown. Other faces, endings or oxygen contents can give very different values."], "caution": "Some of these results are doubtful; see the notes after them.", "substrate": {"formula": "BiCuS2", "space_group": "Pnma", "lattice_lengths_A": [6.179, 3.892, 14.384], "face": "(001)", "cells_in_the_ending": 1, "outer_planes_before_relaxing": "CuS, S at 1.2 Å, Bi at 1.7 Å", "on_the_relaxed_bare_face": "each element's outermost atom lies at a depth of 0.0 Å for S, 0.7 Å for Cu and 1.7 Å for Bi", "hse06_gap_eV": 1.08, "r2scan_rvv10_gap_without_spin_orbit_coupling_eV": 0.73, "spin_orbit_coupling_included": true, "bare_ionisation_energy_eV": 6.01, "bare_electron_affinity_eV": 4.93}, "film": {"formula": "Cu2MgSiSe4", "space_group": "Pmn2_1", "lattice_lengths_A": [7.916, 6.763, 6.495], "face": "(010)", "cells_in_the_ending": 1, "outer_planes_before_relaxing": "Cu₂Se₂, MgSiSe at 1.1 Å, Se at 1.3 Å", "on_the_relaxed_bare_face": "each element's outermost atom lies at a depth of 0.0 Å for Se, 1.0 Å for Cu, 1.2 Å for Si and 1.5 Å for Mg", "note": "The lattice lengths are the unstrained crystal's, and the bare levels the strained film's.", "hse06_gap_eV": 2.12, "r2scan_rvv10_gap_without_spin_orbit_coupling_eV": 1.35, "spin_orbit_coupling_included": true, "bare_ionisation_energy_eV": 5.64, "bare_electron_affinity_eV": 3.52}, "fit": "1 cell of Cu₂MgSiSe₄(010) on 2 of BiCuS₂(001), with [001] along [100], in 48.1 Å² and 128 atoms; the film is strained by −1.7% and −4.9% in the plane and +3.3% along its normal", "values": {"valence_offset_eV": 0.15, "conduction_offset_eV": 1.19, "work_of_separation_J_per_m2": 0.71, "shortest_distance_across_A": 2.24, "interface_dipole_eV": -0.22, "alignment": "between types I and II, as the two valence edges are nearly level"}, "standard_errors": {}, "definitions": {"valence_offset_eV": "The film's valence edge less the substrate's.", "conduction_offset_eV": "The film's conduction edge less the substrate's.", "work_of_separation_J_per_m2": "The energy to part the interface into two relaxed slabs, with the film still strained.", "shortest_distance_across_A": "The shortest distance between an atom of the substrate and one of the film.", "interface_dipole_eV": "How far joining raises the film's levels against the substrate's, from where a common vacuum level puts them."}, "search": ["the learned potential PET-MAD, with D3's dispersion, relaxed 32 placings, and has a work of separation of 0.73 J/m² for this one", "BiCuS₂ ends, before relaxing and in one cell of its face, in CuS, S at 1.2 Å, Bi at 1.7 Å", "Cu₂MgSiSe₄ ends, before relaxing and in one cell of its face, in Cu₂Se₂, MgSiSe at 1.1 Å, Se at 1.3 Å"], "other_endings": [], "bonding": "shortest distance across 2.24 Å (Cu–S, the film's atom first); contacts within 1.17 times their covalent radii and 0.7 Å of both atoms' shortest: Cu–S 4.2 per nm² at 2.24 Å, Se–Cu 4.2 per nm² at 2.45 Å", "structure": {"cell_A": [[0.0, 6.179, 0.0], [-7.784, 0.0, 0.0], [0.0, 0.0, 69.12]], "symbols": "S Cu S Bi Bi S Cu S S Cu S Bi Bi S Cu S S Cu S Bi Bi S Cu S S Cu S Bi Bi S Cu S S Cu S Bi Bi S Cu S S Cu S Bi Bi S Cu S S Cu S Bi Bi S Cu S S Cu S Bi Bi S Cu S Se Se Cu Cu Se Si Mg Se Se Mg Si Se Cu Cu Se Se Se Se Cu Cu Se Si Mg Se Se Mg Si Se Cu Cu Se Se Se Se Cu Cu Se Si Mg Se Se Mg Si Se Cu Cu Se Se Se Se Cu Cu Se Si Mg Se Se Mg Si Se Cu Cu Se Se", "substrate_atoms": 64, "positions_from_the_learned_potential_A": [[-0.97, 5.33, 7.13], [-0.97, 1.26, 7.82], [-2.92, 2.24, 8.3], [-2.92, 4.76, 8.82], [-0.98, 1.47, 10.8], [-0.97, 3.98, 11.28], [-2.92, 4.66, 12.34], [-2.92, 0.75, 12.45], [-2.92, 3.84, 14.47], [-2.92, 1.57, 14.59], [-0.97, 0.85, 15.64], [-0.97, 4.52, 16.17], [-2.92, 1.66, 17.95], [-2.92, 5.32, 18.48], [-0.97, 4.61, 19.53], [-0.97, 2.34, 19.65], [-0.97, 5.42, 21.66], [-0.97, 1.52, 21.78], [-2.92, 2.24, 22.83], [-2.92, 4.75, 23.36], [-0.97, 1.43, 25.14], [-0.97, 3.94, 25.67], [-2.92, 4.66, 26.72], [-2.92, 0.75, 26.84], [-2.92, 3.84, 28.85], [-2.92, 1.57, 28.97], [-0.98, 0.86, 30.02], [-0.97, 4.51, 30.54], [-2.92, 1.67, 32.33], [-2.92, 5.32, 32.8], [-0.99, 4.57, 33.79], [-0.94, 2.32, 34.03], [-4.86, 5.33, 7.13], [-4.86, 1.26, 7.82], [-6.81, 2.24, 8.3], [-6.81, 4.76, 8.82], [-4.87, 1.47, 10.8], [-4.86, 3.98, 11.28], [-6.81, 4.66, 12.34], [-6.81, 0.75, 12.45], [-6.81, 3.84, 14.47], [-6.81, 1.57, 14.59], [-4.86, 0.85, 15.64], [-4.86, 4.52, 16.17], [-6.81, 1.66, 17.95], [-6.81, 5.32, 18.48], [-4.86, 4.61, 19.53], [-4.86, 2.34, 19.65], [-4.86, 5.42, 21.66], [-4.86, 1.52, 21.78], [-6.81, 2.24, 22.83], [-6.81, 4.75, 23.36], [-4.86, 1.43, 25.14], [-4.86, 3.94, 25.67], [-6.81, 4.66, 26.72], [-6.81, 0.75, 26.84], [-6.81, 3.84, 28.85], [-6.81, 1.57, 28.97], [-4.86, 0.86, 30.01], [-4.86, 4.51, 30.54], [-6.81, 1.66, 32.3], [-6.81, 5.33, 32.89], [-4.84, 4.58, 33.8], [-4.9, 2.33, 34.03], [-4.97, 2.21, 61.99], [-0.8, 2.21, 61.99], [-4.75, 4.29, 61.03], [-1.03, 4.29, 61.04], [-6.78, 5.47, 60.85], [-6.78, 1.58, 60.75], [-2.89, 1.86, 60.55], [-2.89, 5.43, 60.27], [-6.79, 2.25, 58.53], [-6.77, 4.81, 58.38], [-2.88, 4.68, 58.11], [-2.9, 2.43, 58.07], [-4.93, 1.59, 57.18], [-0.88, 1.57, 57.19], [-4.69, 5.42, 56.98], [-1.07, 5.41, 56.98], [-4.96, 2.32, 54.87], [-0.8, 2.33, 54.88], [-4.76, 4.66, 54.67], [-1.04, 4.67, 54.67], [-6.79, 5.53, 53.78], [-6.77, 1.61, 53.69], [-2.87, 1.73, 53.52], [-2.9, 5.38, 53.37], [-6.79, 2.29, 51.5], [-6.76, 4.82, 51.35], [-2.88, 4.7, 51.18], [-2.9, 2.44, 51.09], [-4.93, 1.59, 50.2], [-0.88, 1.57, 50.2], [-4.69, 5.42, 49.99], [-1.07, 5.41, 49.99], [-4.96, 2.32, 47.89], [-0.8, 2.33, 47.9], [-4.76, 4.66, 47.69], [-1.04, 4.67, 47.68], [-6.79, 5.53, 46.79], [-6.77, 1.61, 46.71], [-2.87, 1.73, 46.53], [-2.9, 5.38, 46.38], [-6.79, 2.29, 44.52], [-6.76, 4.82, 44.37], [-2.88, 4.7, 44.19], [-2.9, 2.44, 44.11], [-4.93, 1.59, 43.21], [-0.88, 1.57, 43.21], [-4.69, 5.42, 43.0], [-1.07, 5.41, 43.01], [-5.0, 2.34, 40.92], [-0.8, 2.34, 40.92], [-4.72, 4.68, 40.68], [-1.07, 4.67, 40.68], [-6.79, 5.53, 39.86], [-6.79, 1.61, 39.71], [-2.9, 1.8, 39.59], [-2.89, 5.44, 39.41], [-6.8, 2.28, 37.52], [-6.8, 4.81, 37.45], [-2.9, 4.74, 37.22], [-2.91, 2.48, 37.18], [-4.9, 1.64, 36.18], [-0.92, 1.64, 36.18], [-4.74, 5.45, 36.1], [-1.06, 5.45, 36.09]], "relaxed_positions_A": [[-0.97, 5.33, 7.13], [-0.97, 1.26, 7.82], [-2.92, 2.24, 8.3], [-2.92, 4.76, 8.82], [-0.98, 1.47, 10.8], [-0.97, 3.98, 11.28], [-2.92, 4.66, 12.34], [-2.92, 0.75, 12.45], [-2.92, 3.84, 14.47], [-2.92, 1.57, 14.59], [-0.97, 0.85, 15.64], [-0.97, 4.52, 16.17], [-2.92, 1.66, 17.95], [-2.92, 5.32, 18.48], [-0.97, 4.61, 19.53], [-0.97, 2.34, 19.65], [-0.97, 5.42, 21.66], [-0.97, 1.52, 21.78], [-2.92, 2.24, 22.83], [-2.92, 4.75, 23.36], [-0.97, 1.43, 25.14], [-0.97, 3.94, 25.67], [-2.92, 4.66, 26.72], [-2.92, 0.75, 26.84], [-2.92, 3.84, 28.85], [-2.92, 1.57, 28.97], [-0.98, 0.86, 30.02], [-0.97, 4.52, 30.54], [-2.92, 1.67, 32.36], [-2.92, 5.32, 32.8], [-0.99, 4.58, 33.8], [-0.93, 2.33, 34.04], [-4.86, 5.33, 7.13], [-4.86, 1.26, 7.82], [-6.81, 2.24, 8.3], [-6.81, 4.76, 8.82], [-4.87, 1.47, 10.8], [-4.86, 3.98, 11.28], [-6.81, 4.66, 12.34], [-6.81, 0.75, 12.45], [-6.81, 3.84, 14.47], [-6.81, 1.57, 14.59], [-4.86, 0.85, 15.64], [-4.86, 4.52, 16.17], [-6.81, 1.66, 17.95], [-6.81, 5.32, 18.48], [-4.86, 4.61, 19.53], [-4.86, 2.34, 19.65], [-4.86, 5.42, 21.66], [-4.86, 1.52, 21.78], [-6.81, 2.24, 22.83], [-6.81, 4.75, 23.36], [-4.86, 1.43, 25.14], [-4.86, 3.94, 25.67], [-6.81, 4.66, 26.72], [-6.81, 0.75, 26.84], [-6.81, 3.84, 28.85], [-6.81, 1.57, 28.97], [-4.86, 0.86, 30.02], [-4.86, 4.52, 30.54], [-6.81, 1.66, 32.31], [-6.81, 5.34, 32.89], [-4.84, 4.58, 33.8], [-4.9, 2.33, 34.04], [-4.98, 2.22, 62.01], [-0.81, 2.22, 62.01], [-4.76, 4.3, 61.05], [-1.04, 4.3, 61.06], [-6.79, 5.49, 60.87], [-6.79, 1.59, 60.77], [-2.89, 1.87, 60.56], [-2.9, 5.44, 60.28], [-6.8, 2.27, 58.55], [-6.77, 4.82, 58.4], [-2.89, 4.7, 58.13], [-2.9, 2.44, 58.09], [-4.94, 1.6, 57.2], [-0.88, 1.58, 57.21], [-4.7, 5.43, 57.0], [-1.07, 5.42, 57.0], [-4.97, 2.34, 54.89], [-0.8, 2.34, 54.9], [-4.77, 4.68, 54.69], [-1.04, 4.68, 54.69], [-6.8, 5.54, 53.8], [-6.78, 1.62, 53.71], [-2.88, 1.74, 53.54], [-2.91, 5.39, 53.39], [-6.8, 2.3, 51.52], [-6.77, 4.83, 51.37], [-2.89, 4.71, 51.19], [-2.91, 2.45, 51.11], [-4.94, 1.6, 50.22], [-0.88, 1.58, 50.22], [-4.7, 5.43, 50.01], [-1.07, 5.42, 50.01], [-4.97, 2.34, 47.91], [-0.8, 2.34, 47.92], [-4.77, 4.68, 47.7], [-1.04, 4.68, 47.7], [-6.8, 5.54, 46.81], [-6.78, 1.62, 46.73], [-2.88, 1.74, 46.55], [-2.91, 5.39, 46.4], [-6.8, 2.3, 44.53], [-6.77, 4.83, 44.38], [-2.89, 4.71, 44.21], [-2.91, 2.45, 44.13], [-4.94, 1.6, 43.23], [-0.88, 1.58, 43.23], [-4.7, 5.43, 43.02], [-1.07, 5.42, 43.03], [-4.99, 2.35, 40.94], [-0.81, 2.35, 40.94], [-4.74, 4.68, 40.72], [-1.05, 4.68, 40.72], [-6.79, 5.54, 39.88], [-6.8, 1.62, 39.74], [-2.9, 1.77, 39.61], [-2.9, 5.41, 39.42], [-6.8, 2.26, 37.53], [-6.8, 4.8, 37.47], [-2.9, 4.73, 37.23], [-2.91, 2.47, 37.19], [-4.89, 1.63, 36.17], [-0.93, 1.63, 36.17], [-4.75, 5.44, 36.1], [-1.06, 5.44, 36.1]], "largest_force_eV_per_A": 0.018}, "notes_on_the_results": {"warnings": ["The comparison with measurements had no search of the whole zone, and took every spin–orbit shift from r²SCAN, so it doesn't test how the edges of BiCuS₂ are found here."]}, "run_times": ["structure search with the learned potential PET-MAD and D3 (128 atoms): 171 s on 16 vCPUs (AMD EPYC).", "r²SCAN+rVV10 potentials and edges of a bulk crystal in our DFT code, 2 runs (16 atoms): 9 to 14 s each on 16 vCPUs (AMD EPYC).", "HSE06 band edges of a bulk crystal in our DFT code (16 atoms): 8 s on 60 vCPUs (AMD EPYC).", "HSE06 band edges of a bulk crystal in our DFT code (16 atoms): 12 s on 16 vCPUs (Intel Xeon).", "r²SCAN+rVV10 relaxation of a slab in our DFT code, 3 runs (64 to 128 atoms): 48 to 234 s each on 16 vCPUs (AMD EPYC).", "r²SCAN+rVV10 single point of a slab in our DFT code, 3 runs (64 to 128 atoms): 42 to 238 s each on 16 vCPUs (AMD EPYC).", "HSE06 band edges of BiCuS₂, at listed points and over the zone, in our DFT code (16 atoms): 25 s on 16 vCPUs (AMD EPYC).", "HSE06 band edges of BiCuS₂ over the zone, without and with spin–orbit coupling, each started from r²SCAN, in our DFT code (16 atoms): 782 s on 16 vCPUs (Intel Xeon).", "HSE06 band edges of Cu₂MgSiSe₄, at listed points and over the zone, in our DFT code (16 atoms): 19 s on 16 vCPUs (AMD EPYC)."]}